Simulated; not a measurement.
{"material": "Pnma Ni₂Si(100) on Pnna GeAsSe(001)", "family": "metals on semiconductors and insulators", "design": {"substrate": "GeAsSe", "film": "Ni2Si", "fit": 1}, "method": "One abrupt interface between two stoichiometric slabs in vacuum, at 0 K, with the film strained to the substrate. Indices are on the axes of each space group's standard setting. Each crystal was relaxed beforehand in r²SCAN+rVV10 in VASP. The learned potential PET-MAD ranked its faces and endings, and with D3 chose the arrangement, and but for magnetic metals and some other magnets set the film's thinning and inner displacements and each slab's far face, which DFT holds as they are. r²SCAN+rVV10 in our DFT code (PAW, 480 eV, dipole correction) relaxed up to 6 Å on each side of the interface, and the same atoms of each slab alone, for up to three pairs of endings. The values are those of the pair with the highest work of separation less the cost of its two cuts, which is the potential's less what the bare slabs gain in DFT. Band edges are those of the unstrained bulk crystals in HSE06, plus any spin–orbit shift from r²SCAN in VASP, lined up by the atoms' potentials in each slab's middle, and followed to the interface along any field there.", "check_against_measurements": {"summary": "The barriers were compared with published measurements on 249 pairs, whatever face was measured and with a pair's two barriers related by its measured gap, and were 0.45 eV off for electrons and 0.53 for holes (root mean square), with the largest misses on wide gaps. Their differences between two substrates under one metal beat predicting none, though for electrons only narrowly without the gaps of over 5 eV, but those between two metals on one substrate didn't: they were 0.44 eV off against 0.38, though 70% of those measured at 0.2 eV or more had the right sign. The works were compared with those of 62 pairs, mostly from liquid drops on ceramics or glass and then raised by 28% (the median by which the solid metals' calculated surface energies exceed their liquids' measured surface tensions), and were 0.76 J/m² too high on average, most of all on nitrides, SiC and diamond, and their differences were worse than predicting none (1.04 against 0.54 J/m²). The dipole is unchecked. Where two metals' barriers were calculated to differ by 0.65 eV or more, the measured difference was typically a third of that, so a ranking of metals is the calculation's, and may not hold in real contacts. The 25 electron barriers that were calculated at 0.6 eV or less, with 1.5 eV or more for holes, were 0.5 eV too low on average. About a fifth of the library was added after this comparison: most of its magnets, ordered alloys and semimetals, every crystal of over 24 atoms, and those with Pr, Nd or a noble gas. Eleven electron barriers with those metals, seven of them Cr's, were then 0.77 eV off, or 0.43 without Cr on BN, which was 2.2 eV too low. Three more were stopped unfinished.", "properties": {"electron barrier": {"bar": "missed, with an error in a change of substrate of 0.63 eV, against a bar of 0.40 and 1.31 for predicting no change", "least_change_taken_as_resolved": "0.65 eV"}, "hole barrier": {"bar": "missed, with an error in a change of substrate of 0.80 eV, against a bar of 0.40 and 1.71 for predicting no change", "least_change_taken_as_resolved": "0.8 eV"}}, "failed": {"a barrier's change between two metals on one substrate": "an error of 0.44 eV, against a bar of 0.40 and 0.38 for predicting no change", "work of separation": "an error in a change of 1.04 J/m², against a bar of 0.45 and 0.54 for predicting no change"}}, "known_limit": "Against measurements of liquid metals on crystals with a gap, this method's works of separation did worse than predicting no change. They are those of ideal, clean faces, and can be many times the measured ones, above all on diamond, SiC and nitrides.", "warnings": ["Nothing tests how far the two crystals would react in time, or whether this interface could be grown. Other faces, endings or oxygen contents can give very different values."], "substrate": {"formula": "GeAsSe", "space_group": "Pnna", "lattice_lengths_A": [5.091, 10.189, 11.843], "face": "(001)", "cells_in_the_ending": 1, "outer_planes_before_relaxing": "As₂Se₂, Ge₃ at 1.6 Å, Ge at 1.8 Å", "on_the_relaxed_bare_face": "each element's outermost atom lies at a depth of 0.0 Å for Se, 0.3 Å for As and 1.5 Å for Ge", "hse06_gap_eV": 2.28, "r2scan_rvv10_gap_without_spin_orbit_coupling_eV": 1.83, "spin_orbit_coupling_included": true, "bare_ionisation_energy_eV": 6.04, "bare_electron_affinity_eV": 3.76}, "film": {"formula": "Ni2Si", "space_group": "Pnma", "lattice_lengths_A": [4.913, 3.698, 6.996], "face": "(100)", "cells_in_the_ending": 1, "outer_planes_before_relaxing": "Ni, Ni at 0.4 Å, NiSi at 1.1 Å, NiSi at 1.7 Å", "on_the_relaxed_bare_face": "each element's outermost atom lies at a depth of 0.0 Å for Ni and 0.8 Å for Si", "note": "The lattice lengths are the unstrained crystal's, and the bare levels the strained film's.", "bare_work_function_eV": 4.51}, "fit": "4 cells of Ni₂Si(100) on 2 of GeAsSe(001), with [02-1] along [100], in 103.7 Å² and 216 atoms; the film is strained by +2.9% and −2.6% in the plane and +0.2% along its normal", "values": {"electron_barrier_eV": 0.73, "hole_barrier_eV": 1.55, "work_of_separation_J_per_m2": 1.66, "shortest_distance_across_A": 2.25, "interface_dipole_eV": 0.02}, "standard_errors": {}, "definitions": {"electron_barrier_eV": "The substrate's conduction edge less the Fermi level.", "hole_barrier_eV": "The Fermi level less the substrate's valence edge.", "work_of_separation_J_per_m2": "The energy to part the interface into two relaxed slabs, with the film still strained.", "shortest_distance_across_A": "The shortest distance between an atom of the substrate and one of the film.", "interface_dipole_eV": "How far joining raises the film's levels against the substrate's, from where a common vacuum level puts them."}, "search": ["the learned potential PET-MAD, with D3's dispersion, relaxed 72 placings of 3 pairs of endings, and has a work of separation of 1.78 J/m² for this one", "GeAsSe ends, before relaxing and in one cell of its face, in As₂Se₂, Ge₃ at 1.6 Å, Ge at 1.8 Å", "Ni₂Si ends, before relaxing and in one cell of its face, in Ni, Ni at 0.4 Å, NiSi at 1.1 Å, NiSi at 1.7 Å"], "other_endings": ["in the same DFT with Ni₂Si ending in Ni, NiSi at 0.7 Å, NiSi at 1.3 Å, Ni at 2.0 Å, which ranks 0.32 J/m² behind: electron barrier 0.64 eV, hole barrier 1.63 eV, dipole +0.43 eV and work of separation 1.21 J/m², with a bare work function of 4.83 eV for Ni₂Si and Ni–As nearest across (its joined cell's furthest atom, of Si, moved 0.38 Å)", "in the same DFT with Ni₂Si ending in NiSi, NiSi at 0.7 Å, Ni at 1.4 Å, Ni at 1.8 Å, which ranks 0.73 J/m² behind: electron barrier 0.81 eV, hole barrier 1.46 eV, dipole +0.10 eV and work of separation 0.94 J/m², with a bare work function of 4.68 eV for Ni₂Si and Si–Se nearest across (its joined cell's furthest atom, of Se, moved 1.56 Å; less sure, for a rearranged joined cell and the start of a reaction or of mixing)"], "bonding": "shortest distance across 2.25 Å (Ni–As, the film's atom first); contacts within 1.17 times their covalent radii and 0.7 Å of both atoms' shortest: Ni–As 7.7 per nm² at 2.25–2.81 Å, Ni–Se 6.7 per nm² at 2.26–2.82 Å", "structure": {"cell_A": [[10.182, 0.0, 0.0], [0.0, 10.189, 0.0], [0.0, 0.0, 48.0]], "symbols": "Se Se As As Ge Ge Ge Ge As As Se Se Se Se As As Ge Ge Ge Ge As As Se Se Se Se As As Ge Ge Ge Ge As As Se Se Se Se As As Ge Ge Ge Ge As As Se Se Se Se As As Ge Ge Ge Ge As As Se Se Se Se As As Ge Ge Ge Ge As As Se Se Se Se As As Ge Ge Ge Ge As As Se Se Se Se As As Ge Ge Ge Ge As As Se Se Ni Si Si Ni Ni Ni Ni Si Si Ni Ni Ni Ni Si Si Ni Ni Ni Ni Si Si Ni Ni Ni Ni Si Si Ni Ni Ni Ni Si Si Ni Ni Ni Ni Si Si Ni Ni Ni Ni Si Si Ni Ni Ni Ni Si Si Ni Ni Ni Ni Si Si Ni Ni Ni Ni Si Si Ni Ni Ni Ni Si Si Ni Ni Ni Ni Si Si Ni Ni Ni Ni Si Si Ni Ni Ni Ni Si Si Ni Ni Ni Ni Si Si Ni Ni Ni Ni Si Si Ni Ni Ni Ni Si Si Ni Ni Ni Ni Si Si Ni Ni Ni Ni Si Si Ni Ni Ni", "substrate_atoms": 96, "positions_from_the_learned_potential_A": [[4.74, 1.58, 7.03], [2.9, 8.61, 7.03], [0.4, 5.96, 7.3], [2.15, 4.23, 7.3], [3.82, 10.19, 8.51], [1.52, 7.64, 8.7], [1.03, 2.56, 8.7], [3.82, 5.1, 8.91], [0.41, 9.31, 10.11], [2.15, 0.88, 10.1], [4.72, 3.49, 10.38], [2.92, 6.7, 10.38], [0.36, 6.69, 13.01], [2.18, 3.5, 13.01], [4.69, 0.87, 13.24], [2.95, 9.32, 13.24], [1.27, 5.09, 14.49], [3.6, 2.55, 14.67], [4.04, 7.64, 14.67], [1.27, 0.0, 14.84], [4.69, 4.22, 16.09], [2.95, 5.97, 16.09], [0.36, 8.6, 16.33], [2.18, 1.59, 16.33], [4.73, 1.59, 18.93], [2.91, 8.6, 18.93], [0.4, 5.97, 19.16], [2.15, 4.22, 19.16], [3.82, 0.0, 20.41], [1.5, 7.64, 20.59], [1.05, 2.55, 20.59], [3.82, 5.09, 20.76], [0.4, 9.32, 22.02], [2.15, 0.87, 22.02], [4.73, 3.5, 22.25], [2.91, 6.69, 22.25], [0.32, 6.67, 24.99], [2.35, 3.74, 25.01], [4.62, 0.91, 25.05], [2.95, 9.24, 25.02], [1.27, 5.17, 26.55], [3.62, 2.5, 26.61], [3.93, 7.6, 26.55], [1.22, 10.13, 26.48], [4.97, 3.76, 28.23], [2.61, 6.36, 28.22], [10.18, 8.85, 28.2], [1.87, 1.67, 28.01], [9.83, 1.58, 7.03], [7.99, 8.61, 7.03], [5.49, 5.96, 7.3], [7.24, 4.23, 7.3], [8.91, 10.19, 8.51], [6.61, 7.64, 8.7], [6.12, 2.56, 8.7], [8.91, 5.1, 8.91], [5.5, 9.31, 10.11], [7.24, 0.88, 10.1], [9.81, 3.49, 10.38], [8.02, 6.7, 10.38], [5.46, 6.69, 13.01], [7.27, 3.5, 13.01], [9.78, 0.87, 13.24], [8.04, 9.32, 13.24], [6.36, 5.09, 14.49], [8.69, 2.55, 14.67], [9.13, 7.64, 14.67], [6.36, 0.0, 14.84], [9.78, 4.22, 16.09], [8.04, 5.97, 16.09], [5.46, 8.6, 16.33], [7.27, 1.59, 16.33], [9.82, 1.59, 18.93], [8.0, 8.6, 18.93], [5.49, 5.97, 19.16], [7.24, 4.22, 19.16], [8.91, 0.0, 20.41], [6.59, 7.64, 20.59], [6.14, 2.55, 20.59], [8.91, 5.09, 20.76], [5.49, 9.32, 22.02], [7.24, 0.87, 22.02], [9.82, 3.5, 22.25], [8.0, 6.69, 22.25], [5.26, 6.41, 24.97], [7.25, 3.45, 24.94], [9.78, 0.84, 24.89], [7.96, 9.26, 24.92], [6.27, 4.93, 26.51], [8.81, 2.49, 26.43], [8.92, 7.62, 26.47], [6.33, 10.16, 26.5], [9.74, 4.16, 27.98], [7.97, 5.91, 27.98], [5.66, 8.42, 28.0], [7.57, 1.26, 28.17], [0.5, 1.77, 40.97], [2.13, 3.39, 40.93], [3.45, 7.26, 40.54], [1.79, 5.6, 40.39], [0.08, 3.89, 39.85], [4.15, 5.41, 39.4], [2.41, 3.68, 38.66], [0.75, 2.01, 38.65], [2.03, 5.85, 38.13], [3.68, 7.5, 38.01], [0.34, 4.15, 37.37], [3.8, 5.07, 36.91], [0.48, 1.75, 36.34], [2.14, 3.4, 36.16], [3.41, 7.22, 35.73], [1.75, 5.57, 35.56], [10.16, 3.79, 34.96], [4.17, 5.44, 34.5], [2.4, 3.66, 33.91], [0.75, 2.01, 33.76], [1.99, 5.81, 33.25], [3.66, 7.47, 33.13], [0.35, 4.17, 32.52], [3.81, 5.09, 32.1], [0.45, 1.73, 31.52], [2.08, 3.36, 31.02], [3.41, 7.22, 30.8], [1.71, 5.56, 30.84], [10.11, 3.74, 30.17], [3.92, 5.18, 29.67], [8.14, 4.31, 40.97], [9.76, 5.94, 40.93], [0.9, 9.81, 40.54], [9.43, 8.15, 40.39], [7.72, 6.44, 39.85], [1.6, 7.96, 39.4], [10.05, 6.23, 38.66], [8.38, 4.56, 38.65], [9.67, 8.39, 38.13], [1.14, 10.04, 38.01], [7.97, 6.7, 37.37], [1.26, 7.62, 36.91], [8.12, 4.3, 36.34], [9.77, 5.95, 36.16], [0.86, 9.77, 35.73], [9.39, 8.12, 35.56], [7.61, 6.34, 34.96], [1.63, 7.98, 34.5], [10.03, 6.21, 33.91], [8.37, 4.56, 33.76], [9.64, 8.36, 33.26], [1.13, 10.03, 33.16], [7.99, 6.71, 32.52], [1.28, 7.65, 32.09], [8.09, 4.26, 31.52], [9.7, 5.88, 30.99], [0.85, 9.77, 30.86], [9.37, 8.08, 30.85], [7.58, 6.3, 30.16], [1.46, 7.79, 29.65], [5.59, 6.86, 40.97], [7.22, 8.49, 40.93], [8.54, 2.17, 40.54], [6.88, 0.51, 40.39], [5.17, 8.99, 39.85], [9.24, 0.32, 39.4], [7.5, 8.77, 38.66], [5.84, 7.11, 38.65], [7.12, 0.75, 38.13], [8.77, 2.4, 38.01], [5.43, 9.24, 37.37], [8.89, 10.17, 36.91], [5.57, 6.84, 36.34], [7.23, 8.5, 36.16], [8.5, 2.13, 35.73], [6.85, 0.48, 35.56], [5.07, 8.88, 34.96], [9.26, 0.34, 34.5], [7.48, 8.76, 33.91], [5.83, 7.1, 33.73], [7.09, 0.72, 33.26], [8.75, 2.39, 33.15], [5.43, 9.27, 32.52], [8.93, 10.19, 32.1], [5.54, 6.79, 31.49], [7.17, 8.43, 31.05], [8.48, 2.12, 30.84], [6.83, 0.44, 30.9], [5.07, 8.86, 30.15], [9.06, 0.15, 29.66], [3.05, 9.41, 40.97], [4.67, 0.84, 40.93], [5.99, 4.71, 40.54], [4.34, 3.05, 40.39], [2.63, 1.35, 39.85], [6.69, 2.86, 39.4], [4.96, 1.13, 38.66], [3.29, 9.65, 38.65], [4.58, 3.3, 38.13], [6.23, 4.95, 38.01], [2.88, 1.6, 37.37], [6.35, 2.53, 36.91], [3.03, 9.39, 36.34], [4.68, 0.85, 36.16], [5.96, 4.67, 35.73], [4.3, 3.03, 35.56], [2.53, 1.24, 34.95], [6.71, 2.89, 34.5], [4.95, 1.12, 33.92], [3.3, 9.65, 33.74], [4.54, 3.26, 33.25], [6.2, 4.92, 33.13], [2.92, 1.61, 32.51], [6.37, 2.55, 32.09], [3.01, 9.37, 31.49], [4.63, 0.8, 30.9], [5.96, 4.65, 30.78], [4.27, 3.0, 30.85], [2.46, 1.2, 30.16], [6.4, 2.59, 29.64]], "relaxed_positions_A": [[4.74, 1.58, 7.03], [2.9, 8.61, 7.03], [0.4, 5.96, 7.3], [2.15, 4.23, 7.3], [3.82, 10.19, 8.51], [1.52, 7.64, 8.7], [1.03, 2.56, 8.7], [3.82, 5.1, 8.91], [0.41, 9.31, 10.11], [2.15, 0.88, 10.1], [4.72, 3.49, 10.38], [2.92, 6.7, 10.38], [0.36, 6.69, 13.01], [2.18, 3.5, 13.01], [4.69, 0.87, 13.24], [2.95, 9.32, 13.24], [1.27, 5.09, 14.49], [3.6, 2.55, 14.67], [4.04, 7.64, 14.67], [1.27, 0.0, 14.84], [4.69, 4.22, 16.09], [2.95, 5.97, 16.09], [0.36, 8.6, 16.33], [2.18, 1.59, 16.33], [4.73, 1.59, 18.93], [2.91, 8.6, 18.93], [0.4, 5.97, 19.16], [2.15, 4.22, 19.16], [3.82, 0.0, 20.41], [1.5, 7.64, 20.59], [1.05, 2.55, 20.59], [3.82, 5.09, 20.76], [0.4, 9.32, 22.02], [2.15, 0.87, 22.02], [4.73, 3.5, 22.25], [2.91, 6.69, 22.25], [0.37, 6.71, 24.98], [2.39, 3.75, 25.01], [4.62, 0.9, 25.05], [2.98, 9.26, 25.03], [1.3, 5.19, 26.55], [3.63, 2.51, 26.62], [3.94, 7.6, 26.57], [1.21, 10.12, 26.49], [4.97, 3.74, 28.29], [2.6, 6.38, 28.25], [10.15, 8.85, 28.21], [1.86, 1.69, 28.0], [9.83, 1.58, 7.03], [7.99, 8.61, 7.03], [5.49, 5.96, 7.3], [7.24, 4.23, 7.3], [8.91, 10.19, 8.51], [6.61, 7.64, 8.7], [6.12, 2.56, 8.7], [8.91, 5.1, 8.91], [5.5, 9.31, 10.11], [7.24, 0.88, 10.1], [9.81, 3.49, 10.38], [8.02, 6.7, 10.38], [5.46, 6.69, 13.01], [7.27, 3.5, 13.01], [9.78, 0.87, 13.24], [8.04, 9.32, 13.24], [6.36, 5.09, 14.49], [8.69, 2.55, 14.67], [9.13, 7.64, 14.67], [6.36, 0.0, 14.84], [9.78, 4.22, 16.09], [8.04, 5.97, 16.09], [5.46, 8.6, 16.33], [7.27, 1.59, 16.33], [9.82, 1.59, 18.93], [8.0, 8.6, 18.93], [5.49, 5.97, 19.16], [7.24, 4.22, 19.16], [8.91, 0.0, 20.41], [6.59, 7.64, 20.59], [6.14, 2.55, 20.59], [8.91, 5.09, 20.76], [5.49, 9.32, 22.02], [7.24, 0.87, 22.02], [9.82, 3.5, 22.25], [8.0, 6.69, 22.25], [5.26, 6.42, 24.97], [7.21, 3.43, 24.94], [9.77, 0.82, 24.87], [7.97, 9.27, 24.92], [6.25, 4.92, 26.53], [8.82, 2.49, 26.4], [8.92, 7.6, 26.45], [6.35, 10.17, 26.52], [9.75, 4.18, 27.97], [7.99, 5.9, 27.97], [5.69, 8.41, 28.01], [7.61, 1.28, 28.19], [0.49, 1.76, 41.01], [2.12, 3.38, 40.97], [3.43, 7.25, 40.57], [1.78, 5.59, 40.43], [0.07, 3.89, 39.88], [4.13, 5.4, 39.43], [2.4, 3.67, 38.7], [0.74, 2.0, 38.68], [2.02, 5.84, 38.17], [3.67, 7.49, 38.05], [0.33, 4.14, 37.4], [3.79, 5.07, 36.95], [0.47, 1.74, 36.37], [2.12, 3.39, 36.2], [3.4, 7.21, 35.76], [1.74, 5.56, 35.59], [10.12, 3.76, 34.96], [4.19, 5.47, 34.5], [2.4, 3.67, 33.95], [0.77, 2.04, 33.7], [1.99, 5.81, 33.27], [3.65, 7.47, 33.12], [0.38, 4.2, 32.51], [3.77, 5.03, 32.08], [0.45, 1.73, 31.5], [2.08, 3.35, 30.96], [3.39, 7.21, 30.81], [1.7, 5.56, 30.79], [10.1, 3.75, 30.15], [3.94, 5.22, 29.67], [8.13, 4.3, 41.01], [9.75, 5.93, 40.97], [0.89, 9.8, 40.57], [9.42, 8.14, 40.43], [7.71, 6.43, 39.88], [1.59, 7.95, 39.43], [10.04, 6.22, 38.7], [8.37, 4.55, 38.68], [9.66, 8.39, 38.17], [1.13, 10.04, 38.05], [7.96, 6.69, 37.4], [1.25, 7.61, 36.95], [8.1, 4.29, 36.37], [9.76, 5.94, 36.2], [0.85, 9.76, 35.76], [9.38, 8.11, 35.59], [7.57, 6.3, 34.96], [1.65, 8.01, 34.5], [10.04, 6.22, 33.96], [8.4, 4.58, 33.71], [9.63, 8.36, 33.28], [1.12, 10.03, 33.15], [8.01, 6.74, 32.52], [1.23, 7.61, 32.08], [8.08, 4.25, 31.51], [9.69, 5.88, 30.99], [0.84, 9.76, 30.86], [9.34, 8.09, 30.8], [7.57, 6.27, 30.15], [1.47, 7.84, 29.64], [5.58, 6.85, 41.01], [7.21, 8.48, 40.97], [8.53, 2.16, 40.57], [6.87, 0.5, 40.43], [5.16, 8.98, 39.88], [9.22, 0.31, 39.43], [7.49, 8.77, 38.7], [5.83, 7.1, 38.68], [7.11, 0.74, 38.17], [8.76, 2.39, 38.05], [5.42, 9.24, 37.4], [8.88, 10.16, 36.95], [5.56, 6.84, 36.37], [7.22, 8.49, 36.2], [8.49, 2.12, 35.76], [6.83, 0.47, 35.59], [5.03, 8.84, 34.96], [9.28, 0.37, 34.5], [7.49, 8.77, 33.95], [5.85, 7.13, 33.69], [7.08, 0.71, 33.27], [8.76, 2.39, 33.16], [5.45, 9.29, 32.51], [8.9, 10.16, 32.09], [5.52, 6.79, 31.48], [7.14, 8.41, 31.01], [8.49, 2.11, 30.86], [6.82, 0.43, 30.85], [5.03, 8.84, 30.13], [9.12, 0.22, 29.66], [3.03, 9.4, 41.01], [4.66, 0.84, 40.97], [5.98, 4.71, 40.57], [4.32, 3.05, 40.43], [2.61, 1.34, 39.88], [6.68, 2.86, 39.43], [4.95, 1.12, 38.7], [3.28, 9.65, 38.68], [4.57, 3.29, 38.17], [6.22, 4.94, 38.05], [2.87, 1.6, 37.4], [6.34, 2.52, 36.95], [3.01, 9.38, 36.37], [4.67, 0.85, 36.2], [5.94, 4.67, 35.76], [4.29, 3.02, 35.59], [2.49, 1.2, 34.95], [6.74, 2.92, 34.5], [4.95, 1.12, 33.96], [3.32, 9.68, 33.68], [4.54, 3.26, 33.27], [6.2, 4.93, 33.13], [2.94, 1.65, 32.49], [6.34, 2.51, 32.08], [2.99, 9.35, 31.47], [4.6, 0.77, 30.89], [5.94, 4.66, 30.82], [4.29, 2.98, 30.75], [2.45, 1.18, 30.13], [6.54, 2.71, 29.65]], "largest_force_eV_per_A": 0.015}, "run_times": ["structure search with the learned potential PET-MAD and D3 (216 atoms): 780 s on 16 vCPUs (AMD EPYC).", "r²SCAN+rVV10 potentials and edges of a bulk crystal in our DFT code (24 atoms): 32 s on 16 vCPUs (Intel Xeon).", "HSE06 band edges of a bulk crystal in our DFT code (24 atoms): 33 s on 60 vCPUs (Intel Xeon).", "r²SCAN+rVV10 relaxation of a slab in our DFT code, 7 runs (96 to 216 atoms): 144 to 1,395 s each on 16 vCPUs (AMD EPYC).", "r²SCAN+rVV10 single point of a slab in our DFT code, 3 runs (216 atoms): 543 to 740 s each on 60 vCPUs (Intel Xeon).", "r²SCAN+rVV10 single point of a slab in our DFT code, 4 runs (96 to 120 atoms): 224 to 437 s each on 16 vCPUs (AMD EPYC, Intel Xeon)."]}